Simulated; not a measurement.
{"series": "Adsorption of fluorinating gases on hydroxylated monoclinic HfO₂(-111), with 2.3 terminal OH, 2.3 bridging OH and 2.3 H₂O per nm²", "what_changes": "the gas", "about": "These values are gathered from the members' own records, and the series may have further members that aren't given here. A pair of members is compared in the methods that have both. The methods disagree on it if two put it in opposite orders, each by more than any stated margin, and it's otherwise too close to tell if one is within that margin. Signs are counted likewise. A percentage is null where the mean size is within the margin. Agreement between methods doesn't show that they're right.", "quantities": [{"quantity": "adsorption energy, in eV", "methods_and_checks": ["Plane-wave PAW DFT, with one adsorbate in a periodic slab's cell. A learned potential proposed the poses, r²SCAN+rVV10 relaxed the best, and the other functionals took its lowest structure, which they relaxed again on metals and left as it was elsewhere, so another form may be lower in them. Each value is for the lowest structure found in which the adsorbate stays whole, counted from the clean slab and the free adsorbate, and is negative for binding. A member that reacted in every start, or in effect in its lowest structure, is missing. Reactions weren't searched for and no barrier was calculated, so a member with no remark on a lower product may be only metastable too. Members can also differ in their cell, as each one's coverage shows, and unlike surfaces in their slab's thickness and in how fully they're ended."], "members": [{"member": "HF", "note": "0.8 per nm²; hydrogen-bonded; the search also met a lower product of a reaction, at -1.79 eV in r²SCAN+rVV10; its class is unchecked against measurements", "r²SCAN+rVV10": -0.81, "rev-vdW-DF2": -0.77, "RPBE-D3": -0.68, "HSE06-D3": -0.78, "ωB97M-V": -0.71}, {"member": "F2", "note": "0.8 per nm²; no bond to the surface; the search also met a lower product of a reaction, at -4.03 eV in r²SCAN+rVV10; its class is unchecked against measurements", "r²SCAN+rVV10": -0.35, "rev-vdW-DF2": -0.37, "RPBE-D3": -0.3, "HSE06-D3": 0.09, "ωB97M-V": 0.16}, {"member": "NF3", "note": "0.8 per nm²; N bonded to the surface's Hf at 2.69 Å; the search also met a lower product of a reaction, at -5.01 eV in r²SCAN+rVV10; its class is unchecked against measurements", "r²SCAN+rVV10": -0.48, "rev-vdW-DF2": -0.28, "RPBE-D3": -0.14, "HSE06-D3": -0.31, "ωB97M-V": -0.44}, {"member": "SF6", "note": "0.8 per nm²; F partly bonded to the surface's Hf at 2.90 Å; its class is unchecked against measurements", "r²SCAN+rVV10": -0.38, "rev-vdW-DF2": -0.23, "RPBE-D3": -0.22, "HSE06-D3": -0.33, "ωB97M-V": -0.36}, {"member": "ClF3", "note": "0.8 per nm²; F bonded to the surface's Hf at 2.10 Å, hydrogen-bonded, with 1 Cl–F bond much stretched; its class is unchecked against measurements; its own record has a doubt", "r²SCAN+rVV10": -1.86, "rev-vdW-DF2": -1.63, "RPBE-D3": -1.29, "HSE06-D3": -1.52, "ωB97M-V": -1.52}, {"member": "XeF2", "note": "0.8 per nm²; no bond to the surface; the search also met a lower product of a reaction, at -2.86 eV in r²SCAN+rVV10; its class is unchecked against measurements", "r²SCAN+rVV10": -0.59, "rev-vdW-DF2": -0.47, "RPBE-D3": -0.46, "HSE06-D3": -0.58, "ωB97M-V": -0.59}], "agreement": {"margin": 0.05, "all methods": {"on_each_member's_sign": {"agree": 5, "disagree": 1}, "on_each_pair's_order": {"agree": 12, "disagree": 3}}, "rev-vdW-DF2 against r²SCAN+rVV10": {"on_each_member's_sign": {"agree": 6, "disagree": 0}, "on_each_pair's_order": {"agree": 12, "disagree": 1, "too_close_to_tell": 2}, "mean_difference": 0.12, "mean_absolute_difference_as_percent_of_the_mean_size": 17.0, "mean_absolute_difference_in_changes_between_members_as_percent_of_their_mean_size": 19.7}, "RPBE-D3 against r²SCAN+rVV10": {"on_each_member's_sign": {"agree": 6, "disagree": 0}, "on_each_pair's_order": {"agree": 12, "disagree": 2, "too_close_to_tell": 1}, "mean_difference": 0.23, "mean_absolute_difference_as_percent_of_the_mean_size": 30.9, "mean_absolute_difference_in_changes_between_members_as_percent_of_their_mean_size": 36.4}, "HSE06-D3 against r²SCAN+rVV10": {"on_each_member's_sign": {"agree": 5, "disagree": 1}, "on_each_pair's_order": {"agree": 13, "disagree": 0, "too_close_to_tell": 2}, "mean_difference": 0.173, "mean_absolute_difference_as_percent_of_the_mean_size": 23.3, "mean_absolute_difference_in_changes_between_members_as_percent_of_their_mean_size": 35.8}, "ωB97M-V against r²SCAN+rVV10": {"on_each_member's_sign": {"agree": 5, "disagree": 1}, "on_each_pair's_order": {"agree": 14, "disagree": 0, "too_close_to_tell": 1}, "mean_difference": 0.168, "mean_absolute_difference_as_percent_of_the_mean_size": 22.6, "mean_absolute_difference_in_changes_between_members_as_percent_of_their_mean_size": 39.9}}}]}